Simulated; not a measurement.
{"title": "A surface atom hands back one end group and leaves with two (the surface: Si(111), with one Cl on each top Si atom; the site: 1; the atom's end groups: Cl₃; the atom's bonds to the solid: 1; the earlier steps: 2 × Cl₂; the group that moves: Cl)", "sort": "a surface atom hands back one end group and leaves with two", "series": [{"series": "A surface atom hands back one end group and leaves with two (the atom's end groups: Cl₃; the atom's bonds to the solid: 1; the earlier steps: 2 × Cl₂; the group that moves: Cl)", "what_changes": "the surface and its site", "here": "Si(111), with one Cl on each top Si atom; site 1; (*Si)SiCl₃"}, {"series": "A surface atom hands back one end group and leaves with two (the surface: Si(111), with one X on each top Si atom; the site: 1; the atom's end groups: X₃; the atom's bonds to the solid: 1; the earlier steps: 2 × X₂; the group that moves: X)", "what_changes": "the halogen X", "here": "Cl"}], "method": "The structures were to be converged with r²SCAN+rVV10 on a slab, in the DFT code, after any search for them with a learned potential.", "no_result": "The step wasn't searched, since the product of the earlier step (*Si)₂SiCl₂ + Cl₂(g) → (*Si)SiCl₃ + *SiCl rearranged as it relaxed. ", "run_times": ["search for the lowest product with the learned potential PET-MAD and D3(BJ), 3 runs (74 to 76 atoms): 94 to 251 s each on 16 vCPUs (AMD EPYC, Intel Xeon).", "r²SCAN+rVV10 relaxation, with the learned potential PET-MAD choosing the steps, 4 runs (72 to 76 atoms): 22 to 36 s each on 16 vCPUs (AMD EPYC).", "r²SCAN+rVV10 single point, with a search for lower electronic states, 4 runs (72 to 76 atoms): 39 to 45 s each on 16 vCPUs (AMD EPYC).", "r²SCAN+rVV10 relaxation of a molecule in the DFT code, with the learned potential PET-MAD choosing the steps (2 atoms): 10 s on 8 vCPUs (AMD EPYC).", "r²SCAN+rVV10 single point of a molecule in the DFT code, with a search for lower electronic states (2 atoms): 13 s on 8 vCPUs (AMD EPYC)."]}